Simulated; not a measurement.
{"subject": "Diffusion of C as an interstitial along the coincidence interface of Al-terminated θ-CuAl2(001) with O-terminated α-quartz SiO2(0001)", "series": ["Interstitials diffusing along the coincidence interface of Al-terminated θ-CuAl2(001) with O-terminated α-quartz SiO2(0001), in which the moving element changes", "Diffusion of C as an interstitial along interfaces of CuAl2 (θ phase), in which the liner or cap changes"], "method": "Plane-wave PAW r²SCAN, at a cutoff of 540 eV, with no spin–orbit coupling, zero-point energy, tunnelling or entropy. The periodic cell has 175 sites and one defect, 8.5 Å from its images. Its size is fixed, as are the atoms at its second interface, 12.2 Å away through the CuAl2 and 10.4 Å on the other side. The perfect crystal's cell has 96 sites, and meshes that are about as dense. A learned potential proposed the defect's forms and the hops between them, some of several atoms at once, from 4.5 Å into the CuAl2, where heights are negative, to 1.0 Å beyond the interface. The guest wasn't tried on the sites of the SiO2 or inside that, where it may lie lower. An optimiser of ours then relaxed on r²SCAN's forces the forms that might be lowest, and the forms and saddles of the lowest routes, aiming at 0.03 eV/Å, on 4 k-points and with a Gaussian smearing of 0.25 eV. Those runs had no spin. Hops in which atoms pass from site to site in a ring round the cell, or that take an antisite about half its width from the rest of the defect, were left out. Each relaxed hop was traced from end to end, in steps that move no atom by more than about 1 Å, so a short one may have no points but its ends and its top. No frequencies were calculated. Each energy is a single point on 22 k-points, with a search for lower electronic states, extrapolated from a smearing of 0.15 eV. There the program solves a few k-points and interpolates to the rest, and the search's trials take a coarser mesh. The other methods are such single points on r²SCAN's deciding structures, on 22 k-points, scaled to their own volume of CuAl2: PBEsol (510 eV, lengths × 1.0011) and RPBE (510 eV, lengths × 1.0199). Lengths, charges and moments are r²SCAN's. A route is a chain of hops that carries C on without end, at least partly along the named direction, and its migration barrier is its highest point over that defect's lowest form. Each migration barrier counts from the lowest state in its own cell, so where the interface binds the mover it can have a higher one than the crystal and still carry more.", "known_errors": "In random cases without a gap, a second search, twice as hard and on another potential, changed the easiest direction's value by 0.03 eV on average (2% of the mean value), and by over 0.1 eV in 4 of 32, and the other direction's by 0.02 eV on average (1% of the mean value), and by over 0.1 eV in 3 of 32. In tests, mostly of metals' grain boundaries, a new search in a cell of about twice the area changed the easiest direction's value by 0.15 eV on average (8% of the mean value), and by over 0.1 eV in 7 of 12, and the other direction's by 0.13 eV on average (6% of the mean value), and by over 0.1 eV in 3 of 11. One ordered boundary or interface at 0 K isn't a real one, which is more disordered and has many routes.", "lab_check": "This sort missed its lab check, of activation energies along wires' interfaces. Differences between liners or caps were off by 0.39 eV, or 128% of their measured size. Real liners and caps are often amorphous, and ours are crystals.", "clean_interface": {"method": "r²SCAN", "surface_cells_of_wire_and_partner": [3, 5], "angle_between_their_shortest_lattice_vectors_deg": 15.0, "wire_strain_percent": 0, "partner_principal_strains_percent": [3.5, -0.4], "wire_thickness_A": 12.2, "partner_thickness_A": 10.4, "wire_atoms_in_a_full_layer": 18, "wire_atoms_added_at_the_interface": 0, "wires_outer_layers": [{"atoms": 18, "spacing_from_the_partners_first_layer_A": 1.9}], "pairs_across_the_interface": {"Al-O": {"shortest_A": 1.76, "within_2.24_A": {"pairs_per_nm2": 16.7, "mean_A": 1.89}}, "Al-Si": {"shortest_A": 2.87}, "Cu-O": {"shortest_A": 3.07}, "Cu-Si": {"shortest_A": 4.09}}, "work_of_parting_one_layer_within_the_wire_J_m2": 2.42, "found_by": "learned potentials' searches over translations and the number of the wire's formula units, with the lowest forms relaxed in r²SCAN. The orientation and termination were chosen, and the interface was kept sharp."}, "doubts": ["Some of these results are doubtful; see the notes after them."], "in_the_perfect_crystal": [{"defect": "C as an interstitial", "searched": {"PET-MAD": {"starts": 31, "forms": 4, "paths": 105}, "r²SCAN": {"forms": 1, "paths": 1, "further_tops_looked_at": 8}}, "forms": [{"form": "A", "C": {"neighbours_A": {"Al": [1.95, 1.95, 1.96, 1.96]}, "next_atom_beyond_those_A": 3.04, "Voronoi_volume_A3": 10.8}, "over_the_lowest_form_eV": {"r²SCAN": 0.0}}], "main_hops": [{"hop": 1, "between_forms": ["A", "A"], "atoms_that_move_A": [["C", 2.4]], "C_at_the_top": {"neighbours_A": {"Al": [1.95, 1.96, 2.09, 2.36, 2.38], "Cu": [2.26, 2.27]}, "next_atom_beyond_those_A": 3.07, "Voronoi_volume_A3": 9.4, "Bader_charge_e": -2.75}, "top_over_its_two_ends_eV": {"r²SCAN": [0.85, 0.85]}, "top_over_the_lowest_form_eV": {"r²SCAN": 0.85}}], "lowest_route_in_any_direction": {"hops_in_a_repeat": 2, "repeat_A": 4.8, "highest_hop": 1, "migration_barrier_eV": {"r²SCAN": 0.85, "PBEsol": 0.72, "RPBE": 0.77}}}], "at_the_interface": [{"defect": "C as an interstitial", "searched": {"PET-MAD": {"starts": 224, "forms": 148, "paths": 469}, "r²SCAN": {"forms": 12, "paths": 12, "further_tops_looked_at": 32}}, "forms": [{"form": "A", "C": {"height_A": -1.18, "neighbours_A": {"Al": [1.9, 1.92, 2.03, 2.09], "Cu": [2.01]}, "next_atom_beyond_those_A": 2.72, "Voronoi_volume_A3": 10.7}, "atoms_between_sites": ["C", "Cu", "O"], "host_atoms_well_off_their_sites": 1, "over_the_lowest_form_eV": {"r²SCAN": 0.0}}, {"form": "B", "C": {"height_A": -1.2, "neighbours_A": {"Al": [1.9, 1.93, 2.02, 2.07], "Cu": [2.02]}, "next_atom_beyond_those_A": 2.71, "Voronoi_volume_A3": 10.6}, "atoms_between_sites": ["C", "Cu"], "host_atoms_well_off_their_sites": 1, "over_the_lowest_form_eV": {"r²SCAN": 0.04}}, {"form": "C", "C": {"height_A": -1.06, "neighbours_A": {"Al": [1.92, 2.02, 2.03, 2.11], "Cu": [2.05]}, "next_atom_beyond_those_A": 2.94, "Voronoi_volume_A3": 10.9}, "atoms_between_sites": ["C", "O"], "host_atoms_well_off_their_sites": 1, "over_the_lowest_form_eV": {"r²SCAN": 0.52}}, {"form": "D", "C": {"height_A": -1.21, "neighbours_A": {"Al": [1.9, 1.92, 2.01], "Cu": [1.95]}, "next_atom_beyond_those_A": 2.96, "Voronoi_volume_A3": 12.9}, "over_the_lowest_form_eV": {"r²SCAN": 0.56}}, {"form": "E", "C": {"height_A": -2.03, "neighbours_A": {"Al": [2.01, 2.03, 2.05, 2.17, 2.27], "Cu": [2.26]}, "next_atom_beyond_those_A": 2.98, "Voronoi_volume_A3": 10.1}, "over_the_lowest_form_eV": {"r²SCAN": 0.6}}, {"form": "F", "C": {"height_A": -1.94, "neighbours_A": {"Al": [1.98, 1.99, 2.16, 2.18, 2.25], "Cu": [2.17]}, "next_atom_beyond_those_A": 3.27, "Voronoi_volume_A3": 10.7}, "atoms_between_sites": ["Al", "C"], "host_atoms_well_off_their_sites": 1, "over_the_lowest_form_eV": {"r²SCAN": 0.68}}, {"form": "G", "C": {"height_A": -1.58, "neighbours_A": {"Al": [1.97, 1.99, 1.99, 2.21], "Cu": [2.15]}, "next_atom_beyond_those_A": 2.94, "Voronoi_volume_A3": 11.2}, "atoms_between_sites": ["Al", "Al", "C"], "host_atoms_well_off_their_sites": 1, "over_the_lowest_form_eV": {"r²SCAN": 0.71}}, {"form": "H", "C": {"height_A": -2.24, "neighbours_A": {"Al": [2.01, 2.02, 2.04, 2.13], "Cu": [2.22]}, "next_atom_beyond_those_A": 2.66, "Voronoi_volume_A3": 11.1}, "atoms_between_sites": ["C", "O"], "host_atoms_well_off_their_sites": 1, "over_the_lowest_form_eV": {"r²SCAN": 1.1}}, {"form": "I", "C": {"height_A": -2.0, "neighbours_A": {"Al": [2.02, 2.03, 2.1, 2.11, 2.12]}, "next_atom_beyond_those_A": 2.75, "Voronoi_volume_A3": 11.0}, "atoms_between_sites": ["Al", "C", "Cu"], "host_atoms_well_off_their_sites": 2, "over_the_lowest_form_eV": {"r²SCAN": 1.31}}], "main_hops": [{"hop": 1, "between_forms": ["E", "F"], "atoms_that_move_A": [["C", 1.82], ["Al", 1.08]], "C_at_the_top": {"height_A": -1.75, "neighbours_A": {"Al": [2.03, 2.04, 2.17, 2.25, 2.29], "Cu": [2.37]}, "next_atom_beyond_those_A": 2.81, "Voronoi_volume_A3": 10.9}, "top": "A saddle that converged only to 0.14 eV/Å.", "top_over_its_two_ends_eV": {"r²SCAN": [0.78, 0.7]}, "top_over_the_lowest_form_eV": {"r²SCAN": 1.37}}, {"hop": 2, "between_forms": ["G", "I"], "atoms_that_move_A": [["C", 1.72]], "C_at_the_top": {"height_A": -1.84, "neighbours_A": {"Al": [1.99, 2.02, 2.09, 2.19, 2.47]}, "next_atom_beyond_those_A": 2.88, "Voronoi_volume_A3": 11.4}, "top_over_its_two_ends_eV": {"r²SCAN": [0.68, 0.08]}, "top_over_the_lowest_form_eV": {"r²SCAN": 1.4}}, {"hop": 3, "between_forms": ["D", "E"], "atoms_that_move_A": [["C", 2.62]], "C_at_the_top": {"height_A": -1.48, "neighbours_A": {"Al": [1.88, 2.02, 2.02], "Cu": [2.2, 2.29]}, "next_atom_beyond_those_A": 3.15, "Voronoi_volume_A3": 12.1}, "top_over_its_two_ends_eV": {"r²SCAN": [1.06, 1.02]}, "top_over_the_lowest_form_eV": {"r²SCAN": 1.61}}, {"hop": 4, "between_forms": ["H", "C"], "atoms_that_move_A": [["C", 2.24]], "C_at_the_top": {"height_A": -1.69, "neighbours_A": {"Al": [1.94, 1.98, 2.21], "Cu": [2.09]}, "next_atom_beyond_those_A": 2.72, "Voronoi_volume_A3": 12.0}, "top_over_its_two_ends_eV": {"r²SCAN": [0.7, 1.28]}, "top_over_the_lowest_form_eV": {"r²SCAN": 1.8}}], "lowest_route_along_[010]": {"hops_in_a_repeat": 7, "repeat_A": {"[010]": 6.0, "[-100]": 6.0}, "highest_hop": 4, "migration_barrier_eV": {"r²SCAN": 1.8, "PBEsol": 1.49, "RPBE": 1.66}}, "lowest_route_along_[-100]": {"hops_in_a_repeat": 7, "repeat_A": {"[010]": 6.0, "[-100]": 6.0}, "highest_hop": 4, "migration_barrier_eV": {"r²SCAN": 1.8, "PBEsol": 1.49, "RPBE": 1.66}}}], "result": {"in the perfect crystal": {"migration_barrier_eV": {"r²SCAN": 0.85, "PBEsol": 0.72, "RPBE": 0.77}}, "along [010]": {"migration_barrier_eV": {"r²SCAN": 1.8, "PBEsol": 1.49, "RPBE": 1.66}}, "along [-100]": {"migration_barrier_eV": {"r²SCAN": 1.8, "PBEsol": 1.49, "RPBE": 1.66}}, "easiest_direction_less_the_perfect_crystal_eV": {"r²SCAN": 0.95, "PBEsol": 0.77, "RPBE": 0.89}, "with_the_segregation_energy_counted": {"about": "That difference plus the segregation energy is the change in the activation energy of the flux that this defect carries, while it's dilute and in equilibrium with the perfect crystal. A strongly bound one soon fills its sites, and then gains less. Another defect may carry more."}, "log10_rates": {"about": "The common logarithm of (kT/h) exp(−E/kT), per second, with that migration barrier as E. The prefactor is assumed, and entropies and correlation are left out, so it may be off by a few powers of ten. It's for a defect that is already there.", "at_100_C": {"easiest direction": {"r²SCAN": -11.4, "PBEsol": -7.2, "RPBE": -9.5, "spread": 4.2}, "perfect crystal": {"r²SCAN": 1.4, "PBEsol": 3.2, "RPBE": 2.5, "spread": 1.8}}, "at_400_C": {"easiest direction": {"r²SCAN": -0.3, "PBEsol": 2.0, "RPBE": 0.7, "spread": 2.3}, "perfect crystal": {"r²SCAN": 6.8, "PBEsol": 7.8, "RPBE": 7.4, "spread": 1.0}}}}, "structures": {"of": "C as an interstitial, at the interface, relaxed in r²SCAN", "cell_A": [[6.0007, 6.0007, 0.0], [-12.0015, 6.0007, 0.0], [0.117, 0.6609, 22.6178]], "interface_at_z_A": 11.31, "symbols": "Cu Cu Cu Cu Cu Cu Al Al Al Al Al Al Al Al Al Al Al Al Si Si Si Si Si O O O O O O O O O O Cu Cu Cu Cu Cu Cu Al Al Al Al Al Al Al Al Al Al Al Al Cu Cu Cu Cu Cu Cu Al Al Al Al Al Al Al Al Al Al Al Al Cu Cu Cu Cu Cu Cu Al Al Al Al Al Al Al Al Al Al Al Al Cu Cu Cu Cu Cu Cu Al Al Al Al Al Al Al Al Al Al Al Al O O O O O O O O O O Si Si Si Si Si O O O O O O O O O O Si Si Si Si Si O O O O O O O O O O Si Si Si Si Si O O O O O O O O O O Si Si Si Si Si O O O O O O O O O O C", "lowest_form_A": [[-5.81, 2.96, 0.87], [-3.74, 4.12, 1.24], [-5.97, 8.11, 0.37], [-9.64, 8.01, 22.04], [0.27, 1.27, 0.82], [2.13, 6.31, 22.44], [-5.55, 5.51, 0.09], [-1.92, 8.59, 21.19], [-2.03, 5.48, 22.26], [-4.16, 9.25, 1.24], [-5.25, 11.64, 22.08], [-7.88, 6.96, 1.01], [-7.92, 4.22, 0.27], [0.62, 3.66, 0.05], [-0.19, 6.17, 0.82], [4.25, 6.04, 0.82], [3.24, 3.54, 0.2], [-3.19, 2.9, 22.27], [-8.95, 5.58, 20.03], [0.97, 8.28, 19.82], [-7.19, 10.13, 20.23], [-3.84, 6.82, 20.08], [-0.74, 3.49, 20.2], [-2.27, 10.51, 21.09], [2.0, 7.92, 21.02], [-5.87, 10.19, 21.18], [-2.44, 6.66, 20.94], [0.51, 3.32, 21.2], [-0.46, 8.73, 20.32], [-8.46, 9.69, 21.11], [-5.09, 6.61, 21.02], [-2.03, 3.93, 21.16], [-10.15, 6.34, 20.8], [-4.18, 6.72, 1.74], [-2.0, 7.81, 1.08], [-9.88, 5.68, 1.42], [-7.17, 9.64, 1.94], [1.93, 6.99, 1.82], [-1.18, 3.51, 1.74], [-3.04, 8.51, 3.33], [-5.24, 4.73, 3.06], [-0.23, 7.64, 3.11], [-8.09, 5.68, 3.26], [2.72, 2.77, 3.18], [-5.07, 10.45, 3.36], [-6.14, 7.63, 3.07], [3.76, 5.54, 3.31], [-3.26, 2.78, 3.27], [0.8, 4.69, 2.98], [-0.34, 1.52, 3.16], [-2.22, 5.59, 2.88], [-7.11, 3.65, 4.2], [-4.17, 6.6, 4.3], [-7.16, 9.58, 4.38], [-10.21, 6.62, 4.13], [-1.17, 3.61, 4.27], [1.79, 6.64, 4.27], [-6.17, 5.66, 5.47], [-2.09, 7.47, 5.54], [-3.2, 4.62, 5.44], [-5.14, 8.62, 5.55], [-6.26, 11.69, 5.51], [-8.16, 7.55, 5.46], [-3.22, 10.54, 5.47], [0.85, 2.58, 5.46], [-0.2, 5.6, 5.4], [-2.16, 1.55, 5.55], [2.74, 4.49, 5.56], [-5.08, 2.68, 5.47], [-4.16, 6.59, 6.74], [-1.16, 9.6, 6.56], [-10.18, 6.56, 6.64], [-7.19, 9.58, 6.79], [1.84, 6.57, 6.7], [-1.23, 3.58, 6.69], [-3.18, 8.69, 7.84], [-4.96, 4.45, 7.76], [-0.27, 7.44, 7.64], [-7.96, 5.69, 7.66], [-9.18, 8.52, 7.94], [-5.16, 10.54, 7.83], [-6.1, 7.68, 7.97], [3.92, 5.6, 7.92], [-3.14, 2.36, 8.22], [0.88, 4.39, 7.68], [-0.07, 1.56, 8.03], [-2.24, 5.54, 7.95], [-0.98, 9.54, 8.88], [-4.14, 6.79, 9.24], [-7.12, 9.67, 9.34], [-9.98, 6.3, 9.06], [-1.08, 3.66, 9.07], [1.65, 6.15, 9.09], [-5.9, 5.43, 10.19], [-1.88, 7.55, 9.94], [-1.54, 5.27, 10.93], [-5.51, 8.17, 10.87], [-5.48, 11.08, 10.57], [-7.9, 7.31, 10.02], [-8.46, 4.72, 10.24], [-10.38, 7.76, 10.95], [0.9, 4.1, 10.42], [-2.19, 2.67, 10.89], [3.13, 6.08, 10.98], [0.66, 8.67, 10.29], [-2.31, 10.17, 11.91], [2.43, 5.57, 12.48], [-6.25, 7.7, 12.42], [-2.64, 4.12, 11.95], [-11.3, 6.43, 11.89], [-5.24, 4.11, 11.46], [4.32, 7.25, 11.9], [-4.79, 9.71, 11.64], [-0.02, 4.98, 11.88], [-8.74, 7.63, 11.7], [-4.13, 4.27, 12.66], [-0.49, 0.83, 12.94], [-3.56, 9.7, 12.76], [0.96, 5.5, 13.08], [-7.74, 7.84, 12.98], [-3.87, 10.75, 13.95], [0.36, 6.92, 13.62], [-8.06, 9.29, 13.63], [-4.31, 5.75, 13.24], [-0.11, 2.14, 13.77], [-4.27, 3.14, 13.79], [5.21, 5.58, 13.86], [-3.4, 8.21, 13.38], [1.0, 4.44, 14.3], [-8.09, 6.74, 14.11], [-8.9, 5.62, 14.92], [1.01, 7.98, 14.67], [-7.41, 10.32, 14.67], [-3.81, 6.91, 14.24], [0.09, 3.27, 14.91], [-7.83, 4.63, 15.57], [2.11, 7.18, 15.54], [-6.25, 9.55, 15.5], [-2.51, 6.33, 15.0], [0.8, 2.6, 16.17], [-0.12, 8.63, 15.62], [3.51, 4.89, 15.7], [-4.98, 7.24, 15.29], [-1.34, 3.93, 15.29], [-9.87, 6.3, 16.0], [-0.92, 9.71, 16.51], [2.71, 6.03, 16.51], [-5.69, 8.27, 16.3], [-2.02, 5.19, 16.04], [-10.51, 7.4, 16.99], [-1.93, 8.94, 17.54], [1.54, 5.22, 17.29], [-6.87, 7.46, 17.07], [-3.3, 4.53, 16.77], [-11.65, 6.68, 17.88], [-5.87, 4.63, 17.32], [3.73, 6.81, 17.48], [-4.57, 8.81, 17.34], [-0.98, 5.93, 17.02], [-9.33, 8.04, 17.9], [-4.39, 4.65, 17.95], [4.9, 6.81, 18.58], [-3.35, 9.23, 18.26], [0.22, 5.71, 18.1], [-7.79, 7.79, 18.37], [-3.47, 10.76, 18.72], [0.71, 7.05, 18.81], [-7.08, 9.1, 18.99], [-4.03, 6.06, 18.68], [-1.16, 2.18, 19.4], [-4.26, 3.44, 18.99], [4.64, 5.61, 19.6], [-3.41, 8.4, 19.69], [-0.37, 4.65, 19.15], [-7.83, 6.61, 19.48], [-3.69, 1.74, 10.13]], "top_of_the_easiest_route_A": [[-5.81, 2.96, 0.87], [-3.74, 4.12, 1.24], [-5.97, 8.11, 0.37], [-9.64, 8.01, 22.04], [0.27, 1.27, 0.82], [2.13, 6.31, 22.44], [-5.55, 5.51, 0.09], [-1.92, 8.59, 21.19], [-2.03, 5.48, 22.26], [-4.16, 9.25, 1.24], [-5.25, 11.64, 22.08], [-7.88, 6.96, 1.01], [-7.92, 4.22, 0.27], [0.62, 3.66, 0.05], [-0.19, 6.17, 0.82], [4.25, 6.04, 0.82], [3.24, 3.54, 0.2], [-3.19, 2.9, 22.27], [-8.95, 5.58, 20.03], [0.97, 8.28, 19.82], [-7.19, 10.13, 20.23], [-3.84, 6.82, 20.08], [-0.74, 3.49, 20.2], [-2.27, 10.51, 21.09], [2.0, 7.92, 21.02], [-5.87, 10.19, 21.18], [-2.44, 6.66, 20.94], [0.51, 3.32, 21.2], [-0.46, 8.73, 20.32], [-8.46, 9.69, 21.11], [-5.09, 6.61, 21.02], [-2.03, 3.93, 21.16], [-10.15, 6.34, 20.8], [-4.22, 6.76, 1.77], [-2.01, 7.8, 1.09], [-9.87, 5.68, 1.4], [-7.16, 9.71, 1.96], [1.92, 7.03, 1.82], [-1.15, 3.61, 1.74], [-3.0, 8.58, 3.34], [-5.2, 4.77, 3.09], [-0.21, 7.71, 3.12], [-8.1, 5.75, 3.29], [2.77, 2.85, 3.2], [-5.05, 10.52, 3.39], [-6.16, 7.71, 3.12], [3.78, 5.65, 3.34], [-3.19, 2.84, 3.25], [0.87, 4.8, 2.98], [-0.29, 1.64, 3.15], [-2.23, 5.67, 2.85], [-7.09, 3.74, 4.23], [-4.16, 6.69, 4.33], [-7.15, 9.7, 4.44], [-10.2, 6.72, 4.17], [-1.12, 3.77, 4.21], [1.83, 6.76, 4.31], [-6.18, 5.78, 5.48], [-2.09, 7.61, 5.57], [-3.13, 4.73, 5.46], [-5.14, 8.74, 5.61], [-6.22, 11.78, 5.54], [-8.15, 7.68, 5.52], [-3.2, 10.62, 5.51], [0.93, 2.77, 5.39], [-0.16, 5.77, 5.42], [-2.07, 1.7, 5.52], [2.76, 4.66, 5.66], [-5.06, 2.81, 5.49], [-4.15, 6.72, 6.77], [-1.13, 9.69, 6.6], [-10.14, 6.66, 6.68], [-7.24, 9.74, 6.89], [1.92, 6.76, 6.77], [-1.09, 3.75, 6.59], [-3.21, 8.78, 7.9], [-5.08, 4.7, 7.85], [-0.22, 7.56, 7.74], [-7.93, 5.8, 7.7], [-9.26, 8.69, 8.01], [-5.19, 10.6, 7.86], [-6.13, 7.81, 8.07], [4.01, 5.91, 8.12], [-3.17, 2.86, 7.82], [0.9, 4.77, 7.87], [0.03, 1.77, 7.81], [-2.16, 5.66, 7.95], [-1.07, 9.63, 8.92], [-4.18, 6.81, 9.29], [-7.22, 9.77, 9.43], [-9.96, 6.26, 9.07], [-1.1, 3.7, 8.98], [1.99, 6.85, 9.24], [-5.95, 5.44, 10.29], [-1.91, 7.58, 9.97], [-1.76, 5.13, 10.8], [-5.63, 8.14, 10.92], [-5.51, 11.06, 10.61], [-8.1, 7.45, 10.11], [-8.49, 4.79, 10.33], [-10.79, 7.74, 10.79], [0.87, 4.22, 10.52], [-2.32, 2.2, 10.62], [3.44, 5.5, 10.8], [0.74, 8.69, 10.1], [-2.39, 10.18, 11.97], [2.08, 5.06, 11.88], [-6.47, 7.7, 12.43], [-2.72, 3.79, 11.72], [-11.48, 6.38, 11.93], [-5.26, 3.98, 11.45], [3.96, 6.91, 12.0], [-4.87, 9.66, 11.68], [-0.32, 4.93, 11.88], [-9.01, 7.7, 11.71], [-4.09, 4.11, 12.58], [-0.71, 0.74, 12.94], [-3.63, 9.62, 12.78], [0.85, 5.36, 12.92], [-7.98, 7.84, 12.97], [-3.94, 10.59, 14.04], [0.56, 6.84, 13.48], [-8.22, 9.28, 13.68], [-4.17, 5.61, 13.14], [-0.4, 2.12, 13.69], [-4.19, 3.07, 13.8], [5.14, 5.52, 13.96], [-3.44, 8.1, 13.31], [0.98, 4.33, 14.15], [-8.3, 6.72, 14.08], [-8.94, 5.51, 14.92], [1.08, 7.88, 14.63], [-7.45, 10.22, 14.73], [-3.77, 6.79, 14.18], [0.07, 3.18, 14.82], [-7.73, 4.58, 15.44], [2.13, 7.06, 15.52], [-6.27, 9.39, 15.44], [-2.45, 6.26, 14.95], [0.92, 2.42, 15.95], [-0.1, 8.51, 15.54], [3.53, 4.77, 15.83], [-4.94, 7.1, 15.26], [-1.24, 3.9, 15.39], [-9.83, 6.09, 16.12], [-0.88, 9.64, 16.42], [2.72, 5.95, 16.56], [-5.64, 8.16, 16.27], [-1.98, 5.18, 16.06], [-10.46, 7.32, 16.95], [-1.91, 8.95, 17.47], [1.52, 5.17, 17.31], [-6.8, 7.39, 17.1], [-3.25, 4.53, 16.79], [-11.65, 6.72, 17.86], [-5.82, 4.56, 17.23], [3.72, 6.79, 17.5], [-4.52, 8.77, 17.26], [-0.97, 5.98, 17.04], [-9.29, 8.02, 17.82], [-4.37, 4.64, 17.94], [4.91, 6.81, 18.58], [-3.33, 9.22, 18.22], [0.21, 5.71, 18.11], [-7.77, 7.78, 18.35], [-3.46, 10.74, 18.73], [0.73, 7.04, 18.81], [-7.08, 9.1, 18.98], [-4.06, 6.04, 18.69], [-1.17, 2.18, 19.4], [-4.26, 3.44, 18.99], [4.67, 5.61, 19.61], [-3.4, 8.38, 19.65], [-0.4, 4.66, 19.16], [-7.84, 6.62, 19.48], [-0.67, 1.76, 9.62]]}, "notes_on_the_results": {"doubts": ["For C as an interstitial, at the interface: its lowest form also has Cu and O of the clean cell over 0.7 Å from any site, as when the guest pushes an atom aside or takes its place, or the other material flexes. Its routes don't pass that form, so its barriers assume equilibrium between the forms, and leaving it may take more."]}, "run_times": ["search for forms and paths on the learned potential PET-MAD (176 atoms): 11,686 s on 16 vCPUs (AMD EPYC).", "r²SCAN relaxations of forms, paths and saddles in the DFT code, 45 runs (97 to 176 atoms): 123 to 7,737 s each on 8 vCPUs (AMD EPYC, AMD EPYC 9755, Intel Xeon).", "search for forms and paths on the learned potential PET-MAD, 19 runs (97 to 176 atoms): 4 to 618 s each on 8 vCPUs (AMD EPYC, Intel Xeon).", "r²SCAN single point, with a search for lower electronic states, in the DFT code, 13 runs (176 atoms): 38 to 57 s each on one H100.", "PBEsol stresses of the perfect crystal, for its lattice, in the DFT code (6 atoms): 51 s on 16 vCPUs (AMD EPYC).", "PBEsol single point, with a search for lower electronic states, in the DFT code, 3 runs (176 atoms): 23 to 26 s each on one H100.", "RPBE stresses of the perfect crystal, for its lattice, in the DFT code (6 atoms): 49 s on 16 vCPUs (AMD EPYC).", "RPBE single point, with a search for lower electronic states, in the DFT code, 3 runs (176 atoms): 24 to 25 s each on one H100.", "r²SCAN single point, with a search for lower electronic states, in the DFT code (175 atoms): 35 s on one H200.", "PBEsol single point, with a search for lower electronic states, in the DFT code (175 atoms): 23 s on one H200.", "RPBE single point, with a search for lower electronic states, in the DFT code (175 atoms): 29 s on one H200.", "r²SCAN single point, with a search for lower electronic states, in the DFT code, 3 runs (96 to 97 atoms): 567 to 1,084 s each on 8 vCPUs (AMD EPYC, Intel Xeon).", "PBEsol single point, with a search for lower electronic states, in the DFT code, 3 runs (96 to 97 atoms): 347 to 675 s each on 8 vCPUs (Intel Xeon).", "RPBE single point, with a search for lower electronic states, in the DFT code, 3 runs (96 to 97 atoms): 285 to 737 s each on 8 vCPUs (Intel Xeon)."]}